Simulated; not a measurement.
{"formula": "Sr6Cr9O2S22", "space_group": "R-3", "property": "Bader charges", "method": {"name": "r²SCAN, with Bader's analysis of the density", "program": "our DFT code", "known_error": "In our tests on over 100 crystals, our DFT code's and VASP's mean charges of an element differed by 0.01 e in the median, and by about 0.3 e at most, in perchlorates, where our DFT code's match a calculation with all the electrons."}, "notes": ["Sites are numbered by element in the order of the structure's list, and are given only where an element's atoms differ by 0.05 e or more.", "A Bader charge is not an oxidation state: in a salt it's usually smaller, and in an alloy it also counts how the atoms share the space.", "Our own script averages the atoms' charges, and gives any maximum of the density on a bond between two like atoms of a non-metal or metalloid to those atoms.", "Electrons between the atoms, as in an electride, count as an atom's unless the density has a maximum there.", "The remaining notes are on the crystal's structure and ground state.", "Without a U, r²SCAN can turn an insulating sulfide or selenide with moments into a metal, as r²SCAN did GaV₄S₈ in our tests, though most such metals had no gap in HSE06 either.", "r²SCAN can give a metal moments that are too large, or that the real one lacks, and can choose the wrong order."], "caution": "The crystal's structure or ground state is in some doubt; see the notes after the results.", "structure": {"cell": {"a": 8.997, "c": 34.511}, "sites": [["Sr", "18f", 0.0285, 0.4011, 0.8887], ["Cr", "3a", 0, 0, 0], ["Cr", "6c", 0, 0, 0.1542], ["Cr", "18f", 0.0473, 0.8165, 0.6656], ["O", "6c", 0, 0, 0.2034], ["S", "6c", 0, 0, 0.3754], ["S", "6c", 0, 0, 0.4698], ["S", "18f", 0.0176, 0.2317, 0.1339], ["S", "18f", 0.0469, 0.8081, 0.2941], ["S", "18f", 0.0446, 0.8057, 0.0377]], "relaxed_in": "r²SCAN", "starting_structure": "a guess, made by putting other elements into another crystal's structure, and relaxing or resizing it with learned potentials"}, "values": {"mean_charges_e": {"Sr": 1.6, "Cr": 1.43, "O": -1.14, "S": -0.92}, "charges_of_unlike_sites_e": {"Cr1": 1.43, "Cr2": 1.52, "Cr3": 1.4, "S1": -0.89, "S2": -0.66, "S3": -0.97, "S4": -0.97, "S5": -0.91}, "mean_basin_volumes_Å3": {"Sr": 18.9, "Cr": 9.2, "O": 16.2, "S": 26.2}}, "ground_state": {"method": "r²SCAN", "program": "our DFT code", "energy_above_hull_meV_per_atom": 53, "magnetic_order": "ferromagnetic", "kind_of_order_is_decided_in_this_method": false}, "notes_on_the_results": {"notes": ["The remaining notes are on the crystal's structure and ground state.", "The magnetic order is undecided, since the lowest states are too close to rank with confidence.", "The Cr ions lie on a symmetry axis and, by a rough count from the net moment, may have their d level partly filled. Uniform strains that split it led to no clearly lower state, but no run started from a Jahn–Teller distortion that alternates from ion to ion. So r²SCAN could have missed a gap that needs such a distortion, or an order of the orbitals or charges.", "The ground state's Fermi level lies about 0.3 eV below a gap of about 1.0 eV, with 5 holes between them for every 39 atoms."]}, "run_times": {"this_property": ["Our DFT code, r²SCAN single point with Bader charges (39 atoms, 256 k-points, spin-polarised): 3.9 min on 16 vCPUs (AMD EPYC)."]}}